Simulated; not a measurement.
{"property": "nucleation of a metal on a surface: a small cluster, flat against heaped", "metal": "Ni", "atoms": 5, "substrate": "bare AlN(10-10)", "series": ["Ni clusters on bare AlN(10-10), by the number of atoms", "Clusters of 5 atoms on bare AlN(10-10), by the metal", "Clusters of 5 Ni atoms, by the substrate"], "slab": "The slab was cut from the bulk crystal, with 4 bilayers and a bare, relaxed back. The lowest 2 are held. Its cell has 96 atoms.", "method": "Plane-wave PAW DFT, with a dipole correction, a 2×2 k-mesh and 0.03 eV of Gaussian smearing, from which the energies are extrapolated to none. r²SCAN+rVV10 (cutoff 510 eV) chose the structures. PBEsol (510 eV) and rev-vdW-DF2 (510 eV) relaxed those again wherever they give a value, with no wider search. All are on r²SCAN+rVV10's lattice. In the DFT code each final energy had a search for lower electronic states with collinear spins, which doesn't try every magnetic order. There is no spin–orbit, zero-point or thermal term, and no vibrations were calculated. The free atom is in each method's lowest state, which needn't be the real atom's.", "search": "The learned potentials PET-MAD-S v1.6.0 and PET-OMat-S v1.0.0 (with D3) and a third one relaxed 470 random, grown and altered starts, and any that split or came within 4.3 Å of its periodic image was dropped. r²SCAN+rVV10 at 450 eV on a 1×1 k-mesh shifted off Γ began to relax 23 of their low structures, and went on with 8, of which 3 had the full settings. A potential also chose some of the relaxations' steps, but every structure here ends on DFT's own forces (at most 0.06 eV/Å, or 0.08 in the other relaxed methods). In rev-vdW-DF2 the lone adatom is a lower one, at another site or spin than the one that is printed, from a separate search for its diffusion in the same cell. The clusters had no such search, so that is left out of the agreement on the binding's sign.", "definitions": "A cluster is heaped if an atom sits on top of others, or stands over 1.2 Å above one and clearly further from the slab, so an upright one counts. Any other is called flat, and can be tilted, puckered or even three-dimensional. Either may be a saddle. One under which a bond of the slab has parted counts apart, as reacted. Reactions, alloying and defects weren't searched for. But for their difference, the energies are of the lower of flat and heaped, and a positive binding is a gain.", "known_errors": "This method missed our own marks against measurements. In r²SCAN+rVV10, dimers' binding on metals had a median error of 47% (0.09 eV; always guessing the measured median gives 34%), too strong in 6 of 14, with the right sign in 10 of 11 changes over 0.1 eV. Lone atoms' binding, nearly all on metals, had a median error of 26% (0.53 eV; always guessing the measured median gives 15%), too strong in 21 of 26, with the right sign in 48 of 62 changes over 0.1 eV. Whether the flat cluster of six is the lower gave the observed wetting in 50 of 59 pairs, and wrongly said 'wets' in 9 and 'does not wet' in 0, while guessing that metals alone are wetted gets 50. No nitride, silica or passivated face was among these. A search of twice the effort from another seed, on 25 random pairs of this sort, ended over 0.1 eV lower for 8 of 129 structures and as much higher for 1 (by at most 1.2 eV, or 11% of that one's binding against free atoms). It found 6 forms that the first hadn't, and missed 3. With a denser mesh (and a metal one layer thicker) or a wider sheet, the binding per atom of 12 clusters of four against free atoms moved by at most 0.09 eV (2%). Heaped less flat moved by at most 0.11 eV (10% of its mean size), but for one case whose new search missed the lowest heap, by 2.0 eV.", "doubts": ["Some of these results are doubtful; see the notes after them."], "energies_eV": {"heaped less flat, for the whole cluster (positive if flat is lower)": {"r²SCAN+rVV10": 0.63, "PBEsol": 0.23, "rev-vdW-DF2": 0.24}, "binding per atom, against lone adatoms": {"r²SCAN+rVV10": 0.88, "PBEsol": 0.92, "rev-vdW-DF2": 0.8}, "binding of the last atom, against a lone adatom": {"r²SCAN+rVV10": 1.44, "PBEsol": 1.28, "rev-vdW-DF2": 1.21}, "energy per atom over the bulk metal": {"r²SCAN+rVV10": 1.13, "PBEsol": 1.2, "rev-vdW-DF2": 1.07}, "binding per atom, against free atoms": {"r²SCAN+rVV10": 3.72, "PBEsol": 4.26, "rev-vdW-DF2": 3.81}, "binding against two clusters, of 3 and 2 atoms": {"r²SCAN+rVV10": 1.08, "PBEsol": 1.22, "rev-vdW-DF2": 1.04}}, "agreement_on_the_sign": {"heaped less flat, for the whole cluster (positive if flat is lower)": "all 3 methods agree", "binding per atom, against lone adatoms": "all 2 methods agree"}, "structures_in_r²SCAN+rVV10": {"surface_cell_ang": [[10.56, 0.0], [-4.69, 8.77]], "flat": {"shape": "planar", "raised_atoms": 0, "distances_between_neighbours_ang": [2.24, 2.25, 2.29, 2.39, 3.12, 3.19], "each_atom's_nearest_in_the_slab_ang": ["Al 2.51, Al 2.59", "N 1.88", "N 1.90", "N 1.87", "N 1.90"], "heights_over_the_clean_slab's_highest_atom_but_H_ang": [2.12, 1.52, 1.54, 1.52, 1.49], "largest_move_of_a_slab_atom_but_H_ang": 0.31, "bader_charge_e": -0.69, "atoms'_Hirshfeld_moments_muB": [0.6, 1.0, 1.0, 1.0, 0.6], "moment_of_the_cell_muB": 4.0, "highest_filled_and_lowest_empty_level_on_the_mesh_from_the_vacuum_eV": [-4.4, -3.74], "binding_within_the_cluster_lifted_off_and_frozen_eV": 7.63, "binding_of_that_frozen_cluster_to_the_slab_eV": 10.96, "distance_to_its_periodic_image_ang": 5.1, "atoms_from_its_middle_ang": ["Ni 0.10 -0.36 0.48", "Ni -2.17 1.69 -0.11", "Ni 0.14 -2.58 -0.10", "Ni -0.18 2.76 -0.12", "Ni 2.11 -1.50 -0.15"], "nearest_slab_atoms_ang": ["N 0.68 2.04 -1.63", "N -2.05 0.60 -1.64", "N 3.04 -2.37 -1.55", "N 0.31 -3.81 -1.54", "Al 1.50 0.35 -1.58", "Al -1.11 -1.02 -1.62", "Al -0.80 4.74 -1.58", "Al -3.45 3.32 -1.58", "Al 1.39 -2.54 -2.48", "Al -0.97 1.86 -2.52", "N 0.48 -0.87 -2.60", "Al 4.12 -1.08 -2.39", "N -1.87 3.54 -2.56", "Al 1.79 3.32 -2.41", "Al -3.73 0.38 -2.42", "Al -1.36 -4.01 -2.39", "N 3.19 0.59 -2.44", "N -2.23 -2.31 -2.44", "N 0.86 4.98 -2.45", "N -4.59 2.08 -2.45"]}, "heaped": {"shape": "three-dimensional", "raised_atoms": 1, "distances_between_neighbours_ang": [2.24, 2.32, 2.32, 2.33, 2.33, 2.33, 2.73, 2.73], "each_atom's_nearest_in_the_slab_ang": ["N 2.00, Al 2.24", "N 2.00, Al 2.24", "Al 3.64", "N 2.00", "N 2.00"], "heights_over_the_clean_slab's_highest_atom_but_H_ang": [1.84, 1.84, 3.17, 1.53, 1.53], "largest_move_of_a_slab_atom_but_H_ang": 0.21, "bader_charge_e": -0.43, "atoms'_Hirshfeld_moments_muB": [0.9, 0.9, -0.6, -0.6, -0.6], "moment_of_the_cell_muB": 0.0, "highest_filled_and_lowest_empty_level_on_the_mesh_from_the_vacuum_eV": [-3.95, -3.03], "binding_within_the_cluster_lifted_off_and_frozen_eV": 10.14, "binding_of_that_frozen_cluster_to_the_slab_eV": 7.83, "distance_to_its_periodic_image_ang": 7.2, "atoms_from_its_middle_ang": ["Ni -1.65 0.70 -0.14", "Ni 0.33 1.76 -0.14", "Ni 0.08 -0.14 1.19", "Ni 1.65 -0.61 -0.45", "Ni -0.41 -1.71 -0.45"], "nearest_slab_atoms_ang": ["N -0.12 -3.07 -1.88", "N 2.62 -1.61 -1.89", "N 0.32 2.70 -1.91", "N -2.42 1.24 -1.91", "Al -1.51 -0.41 -2.08", "Al 1.18 1.03 -2.08", "Al 0.97 -1.81 -2.78", "N 0.10 -0.18 -3.02", "Al 3.75 -0.37 -2.75", "Al -1.78 -3.32 -2.75", "Al -1.33 2.49 -2.72", "N 2.86 1.28 -2.88", "N -2.66 -1.66 -2.88"]}}, "lone_adatom": {"binding_against_the_free_atom_eV": {"r²SCAN+rVV10": 2.84, "PBEsol": 3.34, "rev-vdW-DF2": 3.01}, "in_r²SCAN+rVV10": {"each_atom's_nearest_in_the_slab_ang": ["N 2.05, N 2.05"], "heights_over_the_clean_slab's_highest_atom_but_H_ang": [1.37], "largest_move_of_a_slab_atom_but_H_ang": 0.2, "bader_charge_e": -0.06, "atoms'_Hirshfeld_moments_muB": [1.4], "moment_of_the_cell_muB": 2.0, "highest_filled_and_lowest_empty_level_on_the_mesh_from_the_vacuum_eV": [-4.24, -3.14]}}, "free_atom's_unpaired_electrons": {"r²SCAN+rVV10": 2.0, "PBEsol": 2.0, "rev-vdW-DF2": 2.0, "HSE06+D3(BJ)": 2.0}, "bulk_metal_cohesive_energy_eV": {"r²SCAN+rVV10": 4.85, "PBEsol": 5.46, "rev-vdW-DF2": 4.88}, "clean_slab_in_r²SCAN+rVV10": {"band_edges_from_the_vacuum_on_a_2x2_mesh_through_Gamma_eV": [-5.83, -2.68]}, "other_runs": "Those of the lone adatom, the clean slab and the other references are in this pair's record of two atoms, and each smaller cluster's in its own.", "notes_on_the_results": {"doubts": ["The program questioned the state or energy of the heaped cluster in r²SCAN+rVV10 (unconfirmed_state) and the free atom in rev-vdW-DF2 (unconfirmed_state)."]}, "run_times": ["relaxations with a learned potential, and not DFT, 5 runs (101 atoms): 1 to 17 s each on one shared H100.", "search for a cluster's structures on the learned potential PET-MAD-S v1.6.0 (101 atoms): 573 s on 8 vCPUs (Intel Xeon).", "search for a cluster's structures on the learned potential PET-OMat-S v1.0.0 (101 atoms): 506 s on 8 vCPUs (Intel Xeon).", "r²SCAN+rVV10 points of a first look at a cluster, in the DFT code, 9 runs (101 atoms): 62 to 327 s each on 8 vCPUs (AMD EPYC, Intel Xeon).", "r²SCAN+rVV10 points of a first look at a cluster (first steps chosen on PET-MAD-S v1.6.0, corrected to them), in the DFT code, 7 runs (101 atoms): 87 to 221 s each on 8 vCPUs (AMD EPYC, Intel Xeon).", "r²SCAN+rVV10 points of a first look at a cluster (first steps chosen on PET-OMat-S v1.0.0, corrected to them), in the DFT code, 7 runs (101 atoms): 115 to 191 s each on 8 vCPUs (AMD EPYC, AMD EPYC 9755, Intel Xeon).", "r²SCAN+rVV10 points that relax a cluster (first steps chosen on PET-OMat-S v1.0.0, corrected to them), in the DFT code, 5 runs (101 atoms): 125 to 827 s each on 8 vCPUs (AMD EPYC, AMD EPYC 9755).", "r²SCAN+rVV10 points that relax a cluster (first steps chosen on PET-MAD-S v1.6.0, corrected to them), in the DFT code, 2 runs (101 atoms): 79 to 435 s each on 8 vCPUs (Intel Xeon).", "r²SCAN+rVV10 points that relax a cluster, in the DFT code (101 atoms): 189 s on 8 vCPUs (AMD EPYC).", "r²SCAN+rVV10 points that relax a cluster, with the search for lower states (first steps chosen on PET-OMat-S v1.0.0, corrected to them), in the DFT code, 3 runs (101 atoms): 600 to 1,431 s each on 16 vCPUs (AMD EPYC, AMD EPYC 9755).", "PBEsol points that relax a cluster, with the search for lower states (first steps chosen on PET-OMat-S v1.0.0, corrected to them), in the DFT code, 2 runs (101 atoms): 232 to 882 s each on 16 vCPUs (AMD EPYC, Intel Xeon).", "PBEsol points that relax a cluster, with the search for lower states, in the DFT code (101 atoms): 606 s on 16 vCPUs (AMD EPYC 9755).", "rev-vdW-DF2 points that relax a cluster, with the search for lower states (first steps chosen on PET-OMat-S v1.0.0, corrected to them), in the DFT code, 2 runs (101 atoms): 255 to 818 s each on 16 vCPUs (Intel Xeon).", "r²SCAN+rVV10 single points of a cluster lifted off its slab, with the search for lower states, in the DFT code, 2 runs (5 atoms): 527 to 831 s each on 8 vCPUs (AMD EPYC 9755)."]}